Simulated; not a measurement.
{"formula": "HfCuIn", "space_group": "Cmcm", "property": "plasma frequency and Fermi velocity", "method": {"name": "r²SCAN", "program": "The DFT code and BoltzTraP2 26.3.1", "known_error": "In our tests on 28 metals, its plasma frequencies missed the measured ones by 13% in the median and were mostly too high, most of all in the magnets Fe and FeSn, at 1.7 and 2.6 times the measured."}, "notes": ["BoltzTraP2 interpolated the bands from 335 irreducible k-points. The sums over the Fermi surface are at 300 K, without spin–orbit coupling. The plasma frequency is Drude's, unscreened. All electrons are taken to have one mean free path λ, which isn't calculated. Correlations that make electrons heavier are left out."], "values": {"plasma_frequency_eV": 3.91, "rms_fermi_velocity_1e5_m_per_s": 4.96, "resistivity_times_mean_free_path_1e-16_ohm_m2": 17.2, "lowest_plasma_frequency_eV": 3.11, "highest_plasma_frequency_eV": 4.46, "resistivity_times_mean_free_path_along_best_axis_1e-16_ohm_m2": 13.2, "resistivity_times_mean_free_path_along_worst_axis_1e-16_ohm_m2": 28.6}, "structure": {"cell": {"a": 4.377, "b": 11.19, "c": 4.375}, "sites": [["Hf", "4c", 0, 0.1024, 0.25], ["Cu", "4c", 0, 0.7507, 0.25], ["In", "4c", 0, 0.3995, 0.25]], "relaxed_in": "r²SCAN", "starting_structure": "a guess, made by putting other elements into a known structure and scaling its cell"}, "ground_state": {"method": "r²SCAN", "program": "dft", "energy_above_hull_meV_per_atom": 58, "magnetic_order": "none"}, "notes_on_the_results": {"notes": ["The plasma frequency is 4.46 eV along c, 4.03 along a and 3.11 along b, with a root mean square of 3.91. On their own k-mesh, these sums have 0.43 states per eV and atom at the Fermi level.", "The resistivity times λ is 13.2 × 10⁻¹⁶ Ω m² along c, 15.6 along a and 28.6 along b, with a harmonic mean of 17.2."]}, "run_times": {"this_property": ["r²SCAN single point with band energies (6 atoms, 400 k-points, bands at 136 k-points): 19 s on 4 vCPUs (Intel Xeon).", "r²SCAN single point with band energies, 2 runs (6 atoms, 400 k-points): 7 s (bands at 320 k-points) and 15 s (bands at 335 k-points) on 16 vCPUs.", "BoltzTraP2, band interpolation and Boltzmann transport, 2 runs (6 atoms, 4 bands): 5 s (136 irreducible k-points) and 5 s (335 irreducible k-points) on 4 vCPUs (Intel Xeon).", "Together these used 7.8 vCPU-minutes."]}}